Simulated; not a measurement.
{"formula": "Y3Pd2Pt", "space_group": "P2_1/m", "property": "plasma frequency and Fermi velocity", "method": {"name": "r²SCAN", "program": "The DFT code and BoltzTraP2 26.3.1", "known_error": "In our tests on 28 metals, its plasma frequencies missed the measured ones by 13% in the median and were mostly too high, most of all in the magnets Fe and FeSn, at 1.7 and 2.6 times the measured."}, "notes": ["BoltzTraP2 interpolated the bands from 1624 irreducible k-points. The sums over the Fermi surface are at 300 K, without spin–orbit coupling. The plasma frequency is Drude's, unscreened. All electrons are taken to have one mean free path λ, which isn't calculated. Correlations that make electrons heavier are left out."], "values": {"plasma_frequency_eV": 3.36, "rms_fermi_velocity_1e5_m_per_s": 3.98, "resistivity_times_mean_free_path_1e-16_ohm_m2": 18.4, "lowest_plasma_frequency_eV": 2.75, "highest_plasma_frequency_eV": 3.92, "resistivity_times_mean_free_path_along_best_axis_1e-16_ohm_m2": 14.0, "resistivity_times_mean_free_path_along_worst_axis_1e-16_ohm_m2": 26.9}, "structure": {"cell": {"a": 5.546, "b": 4.547, "c": 10.626, "beta": 96.74}, "sites": [["Y", "2e", 0.0982, 0.25, 0.2865], ["Y", "2e", 0.2428, 0.25, 0.9578], ["Y", "2e", 0.3867, 0.25, 0.6221], ["Pd", "2e", 0.5897, 0.25, 0.1979], ["Pd", "2e", 0.8547, 0.25, 0.5243], ["Pt", "2e", 0.7306, 0.25, 0.8602]], "relaxed_in": "r²SCAN", "starting_structure": "a guess, made by putting other elements into another crystal's structure, and relaxing or resizing it with learned potentials"}, "ground_state": {"method": "r²SCAN", "program": "dft", "energy_above_hull_meV_per_atom": 0, "magnetic_order": "none"}, "notes_on_the_results": {"notes": ["The plasma frequency is 3.92 eV along b, 3.32 at 9° from c and 2.75 at 9° from the normal to the bc plane, with a root mean square of 3.36. On their own k-mesh, these sums have 0.61 states per eV and atom at the Fermi level.", "The resistivity times λ is 14.0 × 10⁻¹⁶ Ω m² along b, 18.2 at 7° from c and 26.9 at 7° from the normal to the bc plane, with a harmonic mean of 18.4."]}, "run_times": {"this_property": ["r²SCAN single point with band energies, 8 runs (12 atoms, 180 k-points): from 13 s (bands at 88 k-points) to 38 s (bands at 812 k-points) on 16 vCPUs (AMD EPYC), summing to 3.4 min.", "BoltzTraP2, band interpolation and Boltzmann transport, 4 runs (12 atoms, 6 bands): from 2 s (88 irreducible k-points) to 10 s (1,624 irreducible k-points) on 4 vCPUs (AMD EPYC), summing to 18 s.", "Together these used 55 vCPU-minutes."]}}